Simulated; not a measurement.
{"formula": "Sr2Pd3Cu", "space_group": "R-3m", "property": "orbital make-up of the electronic states", "method": {"name": "r²SCAN, with Löwdin's projections of the states", "program": "our DFT code", "known_error": "In our tests on 61 crystals, our DFT code and VASP agreed within 0.05 eV on a centre and 1 point on a share nine times in ten, but another choice of orbitals often changes a share by 10 to 60% of itself, and typically moves a centre by 0.1 eV, or by 0.3 for an early metal's d and 0.7 for a metal's p."}, "notes": ["Our DFT code projects the states on free atoms' orbitals, made orthogonal by Löwdin's method, and our own script averages over energy, so counts and shares are approximate.", "A shell's centre is the mean energy of the middle 80% of its filled states, over all its element's atoms, and its marks are the means around their 10% and 90% points. Its count includes its share of the bonds, so a formally empty shell has one too.", "Energies are from the Fermi level, and states are counted down to −12 eV. A shell may have gaps between its marks, so its centre is a mean and needn't be a level. Weight in a distant band can pull a mark far out, and the centre too.", "Densities of states are of both spins, and are converged to about 5%, except beside narrow peaks and in dips. Those at the Fermi level are averaged over about 0.1 eV, so beside a steep edge they take in its tail.", "The empty d shell of Sr is projected on for the shares, and not for the counts.", "The d shell of Sr is wide enough to take in part of the neighbours' states, so its weight at the Fermi level can be too high."], "caution": "Some of these results are doubtful; see the notes after them.", "values": {"filled_shells": {"Pd 4d": {"electrons_per_atom": 9.6, "centre_eV": -2.8, "lower_mark_eV": -4.0, "upper_mark_eV": -1.5}, "Cu 3d": {"electrons_per_atom": 9.8, "centre_eV": -2.6, "lower_mark_eV": -3.6, "upper_mark_eV": -1.7}}, "states_at_the_fermi_level_per_eV_per_atom": 0.38, "mean_states_per_eV_per_atom_in_ranges_from_the_fermi_level": {"−1.5 to 0 eV": 0.49, "−0.3 to 0 eV": 0.44, "0 to 0.3 eV": 0.32, "0 to 1.5 eV": 0.39}, "shares_at_the_fermi_level_percent": {"Sr 4d": 32, "Pd 4d": 22, "Cu 3d": 4, "the rest": 42}, "states_at_the_fermi_level_per_eV_per_atom_of_its_element": {"Sr 4d": 0.37, "Pd 4d": 0.17, "Cu 3d": 0.1}}, "structure": {"cell": {"a": 5.65, "c": 12.867}, "sites": [["Sr", "6c", 0, 0, 0.373], ["Pd", "9d", 0.5, 0, 0.5], ["Cu", "3a", 0, 0, 0]], "relaxed_in": "r²SCAN", "starting_structure": "a guess, made by putting other elements into another crystal's structure, and relaxing or resizing it with learned potentials"}, "ground_state": {"method": "r²SCAN", "program": "our DFT code", "energy_above_hull_meV_per_atom": 0, "magnetic_order": "none"}, "notes_on_the_results": {"notes": ["Within 1.5 eV of the Fermi level the density of states, per eV and atom and averaged over about 0.1 eV, is highest (1.14) at the lower end of that range. Within 1.5 eV of the Fermi level it is lowest (0.17) at −0.60 eV.", "The rest of the states lies in shells that aren't named, such as most elements' outer s, or in no orbital, as between the atoms. At the Fermi level it is so large that the named shells are a poor description. Most metals' empty p shells aren't projected on, so their neighbours' counts and shares take in part of that weight.", "The remaining notes are on the crystal's structure and ground state.", "Learned potentials relaxed some other structures of this formula and put them higher, and DFT didn't calculate them, so one may still be lower."]}, "run_times": {"this_property": ["Our DFT code, r²SCAN single point with density of states, 2 runs (6 atoms, 8×8×8 k-mesh, 14×14×14 k-mesh for the density of states): 14 s each on 16 vCPUs (AMD EPYC).", "Of these, the runs added for the analysis of the shells (methods run: r²SCAN) used 3.7 vCPU-minutes.", "Of these, the runs added for the analysis of the Fermi level (methods run: r²SCAN) used 3.7 vCPU-minutes.", "A calculation may also rest on runs that weren't added for it."]}}